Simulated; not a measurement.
{"formula": "K2Mg2PoO6", "space_group": "C2/m", "property": "effective masses", "method": {"name": "r²SCAN without spin–orbit coupling or phonons, as the bare bands' conductivity masses, averaged over each edge's carriers at 300 K", "program": "The DFT code and BoltzTraP2 26.3.1"}, "notes": ["A carrier's mass is the harmonic mean over directions.", "The distance to the next band is the least at one k-point, among the states within 0.1 eV of the edge.", "Spin–orbit coupling on its heavy atoms can change the masses markedly.", "Coordinates of k are in the reciprocal axes of the conventional cell.", "The remaining notes are on the crystal's structure and ground state.", "Nearly all the compounds of Po from which the hull is built are copies of like elements' compounds, so a missing competing phase is likelier than usual."], "caution": "Some of these results are doubtful; see the notes after them.", "values": {"electron_mass_mₑ": 0.76, "electron_masses_by_direction_mₑ": {"along b": 0.63, "at 7° from a": 0.65, "at 7° from the normal to the ab plane": 1.2}, "electron_density_of_states_mass_mₑ": 0.74, "effective_density_of_conduction_states_at_300_K_per_cm3": 1.6e+19, "conduction_bottom_at": "Γ", "distance_to_the_next_conduction_band_eV": 3.75, "hole_mass_mₑ": 5.0, "hole_masses_by_direction_mₑ": {"along b": 3.5, "at 7° from a": 4.8, "at 7° from the normal to the ab plane": 9.8}, "hole_density_of_states_mass_mₑ": 4.8, "effective_density_of_valence_states_at_300_K_per_cm3": 2.6e+20, "valence_top_at": "zone-boundary point k = (0, 1, 0)", "distance_to_the_next_valence_band_eV": 0.18}, "structure": {"cell": {"a": 5.466, "b": 9.365, "c": 6.566, "beta": 107.98}, "sites": [["K", "4g", 0, 0.1745, 0], ["Mg", "4h", 0, 0.335, 0.5], ["Po", "2c", 0, 0, 0.5], ["O", "4i", 0.2571, 0, 0.3283], ["O", "8j", 0.2217, 0.1628, 0.6732]], "relaxed_in": "r²SCAN", "starting_structure": "a guess, made by putting other elements into another crystal's structure, with its cell estimated from like compounds, by learned potentials and a fit to DFT's volumes"}, "ground_state": {"method": "r²SCAN", "program": "dft", "energy_above_hull_meV_per_atom": 0, "magnetic_order": "none"}, "notes_on_the_results": {"notes": ["The remaining notes are on the crystal's structure and ground state.", "Spin–orbit coupling narrows the gap in r²SCAN little, if at all. In our tests on such compounds of Pb, Bi or Po, that gap was typically 20 to 30% narrower than HSE06's, which may itself be too wide."], "on_the_method": {"known_error": "We have no test on bands as narrow as its holes', whose masses depend strongly on the functional, and whose real carriers often hop as small polarons, while in our tests the electrons' masses of 12 semiconductors were 8% off HSE06's."}}, "run_times": {"this_property": ["r²SCAN single point with band energies (11 atoms, 63 k-points, bands at 107 k-points): 13 s on 4 vCPUs (Intel Xeon).", "r²SCAN single point with band energies, 4 runs (11 atoms, 63 k-points): from 6 s (bands at 119 k-points) to 17 s (bands at 320 k-points) on 16 vCPUs, summing to 49 s.", "BoltzTraP2, band interpolation and Boltzmann transport (11 atoms, 5 bands, 485 irreducible k-points): 9 s on 4 vCPUs (Intel Xeon).", "Together these used 15 vCPU-minutes."]}}